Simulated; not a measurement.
{"property": "segregation of a dopant, solute or vacancy to a planar fault", "host": "Nb", "host_structure": "bcc", "fault": "coherent twin boundary on (1 1 2)", "guest": "Os on a site of Nb", "series": ["Guests on sites of Nb at the coherent twin boundary on (1 1 2) in bcc Nb"], "definition": "A segregation energy is that of the cell with the guest at a site, less that with it at the reference, 8.8 Å from the fault's middle. A negative one means that the fault binds the guest. The crystal is mirrored across the boundary. As the clean fault relaxed, its two sides moved 0.5 Å sideways from the ideal structure's.", "method": "r²SCAN, with plane waves and PAW, in a fixed periodic cell of 156 sites, in which the faults lie 18 Å apart and the guest 9.3 Å from its images. The learned potential PET-MAD, which knows no charge, relaxed 15 starts, with the guest or its neighbours pushed off each site. r²SCAN relaxed every atom, from each ideal site, keeping each start's symmetry, with each grain's centre held sideways. The plane waves faded out smoothly about a cutoff of 540 eV, with Gaussian smearing of 0.2 eV, and energies are taken to zero width. It was relaxed on 4×4×1 k-points, and its energy is on 7×6×2 (generalised). The DFT code's search for lower electronic states ran on each final structure, on the coarser mesh, and included magnetic ones. PBEsol and RPBE repeated the main sites as single points on r²SCAN's structures, at 330 and 330 eV. The structures were scaled by 0.991 for PBEsol and 1.008 for RPBE, which brings the pure host to that functional's own volume. There is no spin–orbit coupling, and no vibration or temperature. Neighbours are listed out to 3.49 Å, or to 1.22 times the nearest one's distance if that is more.", "known_errors": "These segregation energies haven't been checked against measurements. Wider or longer cells, or denser k-meshes, moved the energies of ten substitutional solutes in nonmagnetic elemental metals by 0.005 eV (5%) on average, and at most by 0.02. Larger cells weren't tried in compounds. A search with three times the starts and no symmetry changed one of 13 cases drawn at random, none of them an interstitial, by over 0.01 eV. That was Ni in TiN, by 0.06, which can leave its site in several directions. A metal's expansion is an estimate, corrected by the finer mesh's stress and a guessed stiffness, and can differ by 0.05 Å from its relaxed structure's.", "segregation_energy_on_the_site_nearest_the_fault's_middle_eV": {"r2SCAN": 0.253, "PBEsol": 0.242, "RPBE": 0.224}, "agreement": "The methods agree on the sign. They span 0.029, or 12% of their mean size.", "lowest_site_near_the_fault": {"height_ang": -3.38, "segregation_energy_eV": {"r2SCAN": 0.093, "PBEsol": 0.1, "RPBE": 0.088}}, "sites": [{"height_ang": -0.68, "segregation_energy_eV": {"r2SCAN": 0.253, "PBEsol": 0.242, "RPBE": 0.224}, "r2SCAN": {"without_the_guest": {"neighbours_ang": "1 Nb at 2.805, 2 Nb at 2.842, 2 Nb at 2.861, 1 Nb at 2.908, 4 Nb at 3.060, 1 Nb at 3.242, 2 Nb at 3.380", "bader_charge_e": 0.01}, "neighbours_ang": "1 Nb at 2.745, 3 Nb at 2.767, 2 Nb at 2.794, 2 Nb at 3.029, 2 Nb at 3.081, 1 Nb at 3.210, 2 Nb at 3.352", "move_off_the_site_ang": 0.08, "bader_charge_e": -1.83, "segregation_on_the_coarser_mesh_eV": 0.259}}, {"height_ang": -2.06, "segregation_energy_eV": {"r2SCAN": 0.181, "PBEsol": 0.192, "RPBE": 0.156}, "r2SCAN": {"without_the_guest": {"neighbours_ang": "1 Nb at 2.805, 1 Nb at 2.829, 4 Nb at 2.844, 2 Nb at 2.861, 1 Nb at 3.287, 2 Nb at 3.299, 2 Nb at 3.380", "bader_charge_e": -0.03}, "neighbours_ang": "1 Nb at 2.749, 1 Nb at 2.778, 5 Nb at 2.796, 1 Nb at 2.804, 1 Nb at 3.267, 2 Nb at 3.285, 2 Nb at 3.384", "move_off_the_site_ang": 0.02, "bader_charge_e": -1.87, "segregation_on_the_coarser_mesh_eV": 0.18}}, {"height_ang": -3.38, "segregation_energy_eV": {"r2SCAN": 0.093, "PBEsol": 0.1, "RPBE": 0.088}, "r2SCAN": {"without_the_guest": {"neighbours_ang": "2 Nb at 2.846, 1 Nb at 2.851, 2 Nb at 2.861, 2 Nb at 2.866, 1 Nb at 2.908, 1 Nb at 3.242, 2 Nb at 3.289, 2 Nb at 3.299, 1 Nb at 3.320", "bader_charge_e": 0.02}, "neighbours_ang": "1 Nb at 2.777, 6 Nb at 2.808, 1 Nb at 2.828, 1 Nb at 3.241, 4 Nb at 3.287, 1 Nb at 3.303", "move_off_the_site_ang": 0.02, "bader_charge_e": -1.86, "segregation_on_the_coarser_mesh_eV": 0.09}}, {"height_ang": -7.44, "segregation_energy_eV": {"r2SCAN": -0.006}, "r2SCAN": {"without_the_guest": {"neighbours_ang": "5 Nb at 2.859, 3 Nb at 2.866, 1 Nb at 3.295, 4 Nb at 3.304, 1 Nb at 3.319", "bader_charge_e": 0.0}, "neighbours_ang": "1 Nb at 2.780, 6 Nb at 2.803, 1 Nb at 2.810, 1 Nb at 3.285, 5 Nb at 3.304", "move_off_the_site_ang": 0.0, "bader_charge_e": -1.87, "segregation_on_the_coarser_mesh_eV": -0.001}}, {"height_ang": -8.78, "role": "the reference", "stands_at_eV": 0.0, "r2SCAN": {"without_the_guest": {"neighbours_ang": "8 Nb at 2.861, 6 Nb at 3.305", "bader_charge_e": 0.0}, "neighbours_ang": "2 Nb at 2.790, 4 Nb at 2.801, 2 Nb at 2.807, 2 Nb at 3.294, 4 Nb at 3.304", "move_off_the_site_ang": 0.0, "bader_charge_e": -1.87}}], "relaxation_volume_at_the_reference_from_the_cell's_pressure_r2SCAN_ang3": -5.6, "clean_fault_r2SCAN": {"energy_mJ_per_m2": 239, "expansion_along_the_normal_ang": 0.03, "volume_for_each_site_ang3": 18.06}, "perfect_crystal_r2SCAN": {"space_group": "Im-3m (229)", "unstrained_cell_to_which_the_indices_refer": {"a_ang": 3.304, "b_ang": 3.304, "c_ang": 3.304, "alpha": 90.0, "beta": 90.0, "gamma": 90.0}, "bulk_modulus_at_fixed_shape_and_sites_GPa": 174}, "structures_r2SCAN": {"about": "The atoms are those nearest the guest, in Å from it, with z along the fault's normal.", "cell_ang": [[0.0, -9.344, 0.0], [8.583, 4.672, 0.0], [0.0, 0.0, 35.13]], "at_a_height_of_-0.68_ang": ["Os 0.000 0.000 0.000", "Nb -2.744 0.000 0.069", "Nb -1.010 0.000 -2.575", "Nb 0.858 -2.301 -1.278", "Nb 0.858 2.301 -1.278", "Nb -0.539 0.000 2.740", "Nb 2.796 0.000 0.060", "Nb -1.372 2.308 1.402", "Nb -1.372 -2.308 1.402", "Nb 1.461 -2.308 1.424", "Nb 1.461 2.308 1.424", "Nb 1.845 0.000 -2.627", "Nb -1.985 2.361 -1.311", "Nb -1.985 -2.361 -1.311", "Nb 2.323 0.000 2.828", "Nb -3.399 0.000 2.795", "Nb 3.736 -2.330 -1.287", "Nb 3.736 2.330 -1.287", "Nb -0.049 -2.339 -3.953", "Nb -0.049 2.339 -3.953", "Nb 0.040 4.672 0.095", "Nb -3.887 0.000 -2.615", "Nb 0.397 -2.326 4.112", "Nb 0.397 2.326 4.112", "Nb -4.245 2.340 1.421", "Nb -4.245 -2.340 1.421"], "at_the_reference": ["Os 0.000 0.000 0.000", "Nb 0.933 0.000 2.630", "Nb -0.933 0.000 -2.630", "Nb 0.934 -2.290 -1.315", "Nb -0.934 2.290 1.315", "Nb 0.934 2.290 -1.315", "Nb -0.934 -2.290 1.315", "Nb 2.807 0.000 -0.003", "Nb -2.807 0.000 0.003", "Nb 1.902 0.000 -2.690", "Nb -1.902 0.000 2.690", "Nb 1.910 -2.342 1.335", "Nb -1.910 2.342 -1.335", "Nb 1.910 2.342 1.335", "Nb -1.910 -2.342 -1.335", "Nb 0.000 -2.337 4.030", "Nb 0.000 -2.337 -4.030", "Nb 0.000 2.337 4.030", "Nb 0.000 2.337 -4.030", "Nb 3.814 0.000 2.685", "Nb -3.814 0.000 -2.685", "Nb -3.812 2.343 1.335", "Nb 3.812 -2.343 -1.335", "Nb -3.812 -2.343 1.335", "Nb 3.812 2.343 -1.335", "Nb 0.000 4.672 0.000"]}, "run_times": ["r²SCAN relaxation of the perfect crystal, in the DFT code (1 atoms): 10 s on 8 vCPUs (AMD EPYC).", "a search of a boundary's structures on the learned potential PET-MAD (26 atoms): 52 s on 16 vCPUs (AMD EPYC).", "r²SCAN relaxation of a fault, with single points of it and of the perfect crystal, in the DFT code (26 atoms): 2,596 s on 16 vCPUs (Intel Xeon).", "a search of a guest's sites and forms on the learned potential PET-MAD (156 atoms): 40 s on 16 vCPUs (AMD EPYC).", "r²SCAN runs of the wide cell without a guest, in the DFT code, 2 runs (156 atoms): 436 to 1,792 s each on 16 vCPUs (AMD EPYC 9755).", "r²SCAN relaxation and single point of a guest at one site, in the DFT code, 5 runs (156 atoms): 1,467 to 5,361 s each on 32 vCPUs (AMD EPYC, Intel Xeon).", "PBEsol search for the perfect crystal's volume, in the DFT code (1 atoms): 4 s on 8 vCPUs (AMD EPYC).", "PBEsol single points on r²SCAN's structures, in the DFT code, 4 runs (156 atoms): 1,112 to 2,790 s each on 16 vCPUs (AMD EPYC 9755, Intel Xeon 6975P-C, Intel Xeon Platinum 8488C).", "RPBE search for the perfect crystal's volume, in the DFT code (1 atoms): 4 s on 8 vCPUs (AMD EPYC).", "RPBE single points on r²SCAN's structures, in the DFT code, 4 runs (156 atoms): 978 to 1,599 s each on 16 vCPUs (AMD EPYC, AMD EPYC 9755, Intel Xeon)."]}